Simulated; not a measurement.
{"series": "The size of an interstitial H in crystals with a gap, at the charge -1", "what_changes": "the host", "about": "These values are gathered from the members' own records, and the series may have further members that aren't given here. A pair of members is compared in the methods that have both. The methods disagree on it if two put it in opposite orders, each by more than any stated margin, and it's otherwise too close to tell if one is within that margin. Signs are counted likewise. A percentage is null where the mean size is within the margin. Agreement between methods doesn't show that they're right.", "quantities": [{"quantity": "the relaxation volume with the Fermi level tied to the valence band's edge, in Å³", "methods_and_checks": ["Plane-wave PAW DFT, from supercells' stresses, with each method on its own lattice. Against measurements, and as a share of their mean size, HSE06 missed the volumes of 12 dopants in Si, Ge, GaAs and diamond by 20% on average, the pressure shifts of 16 levels in Si, Ge, GaAs and InP by 19%, and the traceless dipoles of 6 defects in Si and diamond by 26%, with every clear sign right. Most of those levels' shifts are largely the band's own. No other host was checked, and so no oxide or nitride."], "members": [{"member": "3C-SiC", "HSE06": 2.5, "DD-r²SCAN": 2.5, "r²SCAN": 2.4}, {"member": "4H-SiC", "HSE06": 2.6, "DD-r²SCAN": 2.6, "r²SCAN": 2.6}, {"member": "SiGe ordered as zinc blende", "HSE06": 1.4, "DD-r²SCAN": 1.7, "r²SCAN": 1.6}, {"member": "bixbyite Sc2O3", "HSE06": 3.7, "DD-r²SCAN": 3.6, "r²SCAN": 3.6}, {"member": "bixbyite Y2O3", "HSE06": 3.6, "DD-r²SCAN": 3.6, "r²SCAN": 3.5}, {"member": "diamond", "HSE06": 5.3, "DD-r²SCAN": 5.4, "r²SCAN": 5.5, "HSEsol": 5.3}, {"member": "fluorite-type CaF2", "HSE06": 8.6, "DD-r²SCAN": 8.0, "r²SCAN": 7.9}, {"member": "germanium", "note": "This volume may depend on the supercell."}, {"member": "hexagonal La2O3", "HSE06": 3.5, "DD-r²SCAN": 2.9, "r²SCAN": 2.7}, {"member": "monoclinic HfO2", "HSE06": 3.0, "DD-r²SCAN": 4.3, "r²SCAN": 4.2}, {"member": "monoclinic ZrO2", "HSE06": 2.8, "r²SCAN": 4.7}, {"member": "orthorhombic Si2N2O", "HSE06": 4.9, "DD-r²SCAN": 5.3, "r²SCAN": 6.2}, {"member": "polar Hf0.5Zr0.5O2 with its cations ordered", "HSE06": 2.8, "DD-r²SCAN": 3.1, "r²SCAN": 3.1}, {"member": "polar orthorhombic HfO2", "HSE06": 3.2, "DD-r²SCAN": 3.3, "r²SCAN": 3.4}, {"member": "rhombohedral LaAlO3", "HSE06": 6.3, "DD-r²SCAN": 6.1, "r²SCAN": 6.0}, {"member": "rock-salt MgO", "HSE06": 11.3, "DD-r²SCAN": 11.0, "r²SCAN": 11.1}, {"member": "silicon", "HSE06": 0.2, "DD-r²SCAN": 0.5, "r²SCAN": 0.4}, {"member": "wurtzite AlN", "HSE06": 4.0, "DD-r²SCAN": 4.0, "r²SCAN": 3.9}, {"member": "wurtzite BeO", "HSE06": 6.7, "DD-r²SCAN": 6.6, "r²SCAN": 6.7}, {"member": "wurtzite GaN", "HSE06": 4.0, "DD-r²SCAN": 3.9, "r²SCAN": 3.8}, {"member": "zinc-blende AlAs", "HSE06": 0.2, "DD-r²SCAN": 0.6, "r²SCAN": 0.6}, {"member": "zinc-blende BAs", "HSE06": 6.4, "DD-r²SCAN": 6.6, "r²SCAN": 6.6}, {"member": "zinc-blende BN", "HSE06": 4.6, "DD-r²SCAN": 4.6, "r²SCAN": 4.7}, {"member": "zinc-blende CdTe", "HSE06": 0.3, "DD-r²SCAN": -0.4, "r²SCAN": -0.9}, {"member": "zinc-blende GaAs", "HSE06": 3.1, "DD-r²SCAN": 3.1, "r²SCAN": 3.0}, {"member": "zinc-blende GaP", "HSE06": 2.3, "DD-r²SCAN": 2.5, "r²SCAN": 2.3}, {"member": "zinc-blende InP", "HSE06": 1.0, "DD-r²SCAN": 1.0, "r²SCAN": 0.8}, {"member": "zinc-blende ZnS", "HSE06": 3.8, "DD-r²SCAN": 3.6, "r²SCAN": 3.5}, {"member": "zinc-blende ZnSe", "HSE06": 4.1, "DD-r²SCAN": 4.0, "r²SCAN": 3.7}, {"member": "zinc-blende ZnTe", "HSE06": 4.6, "DD-r²SCAN": 5.0, "r²SCAN": 4.7}, {"member": "zircon-type HfSiO4", "HSE06": 2.8, "DD-r²SCAN": 2.7, "r²SCAN": 2.9}, {"member": "zircon-type ZrSiO4", "HSE06": 2.9, "DD-r²SCAN": 2.7, "r²SCAN": 2.9}, {"member": "α-Al2O3", "HSE06": 5.2, "DD-r²SCAN": 5.1, "r²SCAN": 5.3}, {"member": "α-quartz", "note": "This volume may depend on the supercell."}, {"member": "β-Si3N4", "HSE06": 4.2, "DD-r²SCAN": 4.2}, {"member": "θ-Al2O3", "HSE06": 5.6, "DD-r²SCAN": 5.5, "r²SCAN": 5.7}]}]}